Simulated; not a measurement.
{"property": "nucleation of a metal on a surface: a small cluster, flat against heaped", "metal": "Cu", "atoms": 6, "substrate": "bare RuO₂(110)", "series": ["Cu clusters on bare RuO₂(110), by the number of atoms", "Clusters of 6 atoms on bare RuO₂(110), by the metal", "Clusters of 6 Cu atoms, by the substrate"], "slab": "The slab was cut from the bulk crystal, with 3 trilayers. The lowest is held at the bulk's places. Its cell has 108 atoms. This slab's lowest state is magnetic in r²SCAN+rVV10, and more weakly so in RPBE, which wasn't checked against a measurement.", "method": "Plane-wave PAW DFT, with a dipole correction, a 3×3 k-mesh and 0.15 eV of Gaussian smearing, from which the energies are extrapolated to none. PBEsol (cutoff 510 eV) chose the structures. r²SCAN+rVV10 (570 eV) and RPBE (510 eV) relaxed those again wherever they give a value, with no wider search. All are on r²SCAN+rVV10's lattice. In the DFT code each final energy had a search for lower electronic states with collinear spins, which doesn't try every magnetic order. There is no spin–orbit, zero-point or thermal term, and no vibrations were calculated. The free atom is in each method's lowest state, which needn't be the real atom's.", "search": "The learned potentials PET-MAD-S v1.6.0 and PET-OMat-S v1.0.0 (with D3) and a third one relaxed 490 random, grown and altered starts, and any that split or came within 4.3 Å of its periodic image was dropped. PBEsol at 450 eV on a 2×2 k-mesh shifted off Γ began to relax 22 of their low structures, and went on with 8, of which 4 had the full settings. A potential also chose some of the relaxations' steps, but every structure here ends on DFT's own forces (at most 0.06 eV/Å, or 0.08 in the other relaxed methods). In r²SCAN+rVV10 and RPBE the lone adatom is a lower one, at another site or spin than the one that is printed, from a separate search for its diffusion in the same cell. The clusters had no such search, so that is left out of the agreement on the binding's sign.", "definitions": "A cluster is heaped if an atom sits on top of others, or stands over 1.2 Å above one and clearly further from the slab, so an upright one counts. Any other is called flat, and can be tilted, puckered or even three-dimensional. Either may be a saddle. One under which a bond of the slab has parted counts apart, as reacted. Reactions, alloying and defects weren't searched for. But for their difference, the energies are of the lower of flat and heaped, and a positive binding is a gain.", "known_errors": "This method missed our own marks against measurements. In r²SCAN+rVV10, dimers' binding on metals had a median error of 47% (0.09 eV; always guessing the measured median gives 34%), too strong in 6 of 14, with the right sign in 10 of 11 changes over 0.1 eV. Lone atoms' binding, nearly all on metals, had a median error of 26% (0.53 eV; always guessing the measured median gives 15%), too strong in 21 of 26, with the right sign in 48 of 62 changes over 0.1 eV. Whether the flat cluster of six is the lower gave the observed wetting in 50 of 59 pairs, and wrongly said 'wets' in 9 and 'does not wet' in 0, while guessing that metals alone are wetted gets 50. No nitride, silica or passivated face was among these. A search of twice the effort from another seed, on 25 random pairs of this sort, ended over 0.1 eV lower for 8 of 129 structures and as much higher for 1 (by at most 1.2 eV, or 11% of that one's binding against free atoms). It found 6 forms that the first hadn't, and missed 3. With a denser mesh (and a metal one layer thicker) or a wider sheet, the binding per atom of 12 clusters of four against free atoms moved by at most 0.09 eV (2%). Heaped less flat moved by at most 0.11 eV (10% of its mean size), but for one case whose new search missed the lowest heap, by 2.0 eV.", "doubts": ["Some of these results are doubtful; see the notes after them."], "energies_eV": {"heaped less flat, for the whole cluster (positive if flat is lower)": {"PBEsol": 0.01, "r²SCAN+rVV10": 0.23, "RPBE": -0.42}, "binding per atom, against lone adatoms": {"PBEsol": 0.86, "r²SCAN+rVV10": 0.81, "RPBE": 0.71}, "binding of the last atom, against a lone adatom": {"PBEsol": 0.46, "r²SCAN+rVV10": 0.67, "RPBE": 0.54}, "energy per atom over the bulk metal": {"PBEsol": 0.75, "r²SCAN+rVV10": 0.69, "RPBE": 0.57}, "binding per atom, against free atoms": {"PBEsol": 3.33, "r²SCAN+rVV10": 3.45, "RPBE": 2.47}, "binding against two clusters, of 4 and 2 atoms": {"PBEsol": 0.15, "r²SCAN+rVV10": 0.59, "RPBE": 0.39}, "binding against two clusters, of 3 and 3 atoms": {"PBEsol": 0.98, "r²SCAN+rVV10": 1.21, "RPBE": 0.81}}, "agreement_on_the_sign": {"heaped less flat, for the whole cluster (positive if flat is lower)": "the methods disagree"}, "structures_in_PBEsol": {"surface_cell_ang": [[11.25, 0.0], [-4.16, 10.45]], "flat": {"shape": "planar", "raised_atoms": 0, "distances_between_neighbours_ang": [2.33, 2.41, 2.41, 2.55, 2.55, 2.55, 2.55], "each_atom's_nearest_in_the_slab_ang": ["O 1.91", "O 1.94", "O 1.95", "O 1.94", "O 1.91", "O 1.94"], "heights_over_the_clean_slab's_highest_atom_but_H_ang": [0.96, 0.89, 0.89, 0.89, 0.96, 0.89], "largest_move_of_a_slab_atom_but_H_ang": 0.31, "bader_charge_e": 1.95, "atoms'_Hirshfeld_moments_muB": [0.0, 0.0, 0.0, 0.0, 0.0, 0.0], "moment_of_the_cell_muB": 2.9, "work_function_eV": 4.78, "binding_within_the_cluster_lifted_off_and_frozen_eV": 10.41, "binding_of_that_frozen_cluster_to_the_slab_eV": 9.55, "distance_to_its_periodic_image_ang": 5.7, "atoms_from_its_middle_ang": ["Cu -0.66 -0.96 0.05", "Cu 1.43 -2.42 -0.02", "Cu -1.43 2.42 -0.02", "Cu -2.79 0.43 -0.02", "Cu 0.66 0.96 0.05", "Cu 2.79 -0.43 -0.02"], "nearest_slab_atoms_ang": ["O -1.62 -2.40 -0.78", "O 1.62 2.39 -0.77", "O -4.16 -0.69 -0.82", "O 4.16 0.69 -0.82", "O 0.90 -4.12 -0.81", "O -0.90 4.12 -0.82", "O -0.60 1.87 -2.25", "O 0.61 -1.87 -2.25", "O 1.96 0.13 -2.25", "O -1.96 -0.13 -2.26", "Ru -2.60 1.76 -2.18", "Ru 2.60 -1.76 -2.18", "Ru 0.00 0.00 -2.29", "O 4.57 -1.65 -2.03", "O -4.57 1.65 -2.03", "O -3.22 3.64 -2.03", "O 3.22 -3.63 -2.03", "Ru 0.50 3.45 -2.04", "Ru -0.50 -3.45 -2.04", "Ru 3.02 1.75 -2.04", "Ru -3.02 -1.74 -2.04"]}, "heaped": {"shape": "three-dimensional", "raised_atoms": 2, "distances_between_neighbours_ang": [2.32, 2.32, 2.33, 2.34, 2.34, 2.38, 2.38, 2.47, 2.55, 2.77, 2.77], "each_atom's_nearest_in_the_slab_ang": ["O 1.88", "O 1.86", "O 3.99", "O 1.86", "O 1.88", "O 3.88"], "heights_over_the_clean_slab's_highest_atom_but_H_ang": [0.96, 1.01, 2.78, 1.02, 0.96, 2.41], "largest_move_of_a_slab_atom_but_H_ang": 0.3, "bader_charge_e": 1.5, "atoms'_Hirshfeld_moments_muB": [0.0, 0.0, 0.0, 0.0, 0.0, 0.0], "moment_of_the_cell_muB": 3.4, "work_function_eV": 4.37, "binding_within_the_cluster_lifted_off_and_frozen_eV": 12.06, "binding_of_that_frozen_cluster_to_the_slab_eV": 7.88, "distance_to_its_periodic_image_ang": 7.6, "atoms_from_its_middle_ang": ["Cu -0.76 2.00 -0.56", "Cu 1.56 0.48 -0.51", "Cu 1.56 -1.05 1.26", "Cu 0.13 -1.63 -0.51", "Cu -2.14 -0.04 -0.56", "Cu -0.35 0.24 0.89"], "nearest_slab_atoms_ang": ["O -0.66 -3.07 -1.38", "O 2.60 1.74 -1.39", "O -3.23 -1.34 -1.38", "O 0.04 3.50 -1.38", "Ru -1.60 1.08 -2.79", "Ru 1.00 -0.68 -2.81", "O 0.38 1.20 -2.81", "O -0.98 -0.80 -2.80", "O -2.24 2.95 -2.71", "O -3.58 0.98 -2.70", "O 2.96 -0.58 -2.71", "O 1.63 -2.55 -2.70", "Ru 1.44 2.80 -2.65", "Ru -2.07 -2.38 -2.65", "Ru -1.11 4.54 -2.62", "Ru -4.63 -0.66 -2.62", "Ru 4.01 1.06 -2.63", "Ru 0.49 -4.13 -2.62"]}}, "lone_adatom": {"binding_against_the_free_atom_eV": {"PBEsol": 2.47, "r²SCAN+rVV10": 2.63, "RPBE": 1.76}, "in_PBEsol": {"each_atom's_nearest_in_the_slab_ang": ["O 1.84"], "heights_over_the_clean_slab's_highest_atom_but_H_ang": [0.92], "largest_move_of_a_slab_atom_but_H_ang": 0.25, "bader_charge_e": 0.5, "atoms'_Hirshfeld_moments_muB": [0.0], "moment_of_the_cell_muB": 4.5, "work_function_eV": 4.99}}, "free_atom's_unpaired_electrons": {"PBEsol": 1.0, "r²SCAN+rVV10": 1.0, "RPBE": 1.0}, "bulk_metal_cohesive_energy_eV": {"PBEsol": 4.08, "r²SCAN+rVV10": 4.14, "RPBE": 3.04}, "clean_slab_in_PBEsol": {"work_function_eV": 5.39}, "other_runs": "Those of the lone adatom, the clean slab and the other references are in this pair's record of two atoms, and each smaller cluster's in its own.", "notes_on_the_results": {"doubts": ["The clean slab is magnetic in PBEsol, r²SCAN+rVV10 and RPBE, which may be an artefact, and the energies there include whatever of that magnetism the metal quenches."]}, "run_times": ["relaxations with a learned potential, and not DFT, 5 runs (114 atoms): 2 to 42 s each on one shared H100.", "search for a cluster's structures on the learned potential PET-MAD-S v1.6.0 (114 atoms): 862 s on 8 vCPUs (AMD EPYC).", "search for a cluster's structures on the learned potential PET-OMat-S v1.0.0 (114 atoms): 995 s on 8 vCPUs (AMD EPYC).", "PBEsol points of a first look at a cluster, in the DFT code, 8 runs (114 atoms): 106 to 193 s each on 16 vCPUs (AMD EPYC).", "PBEsol points of a first look at a cluster (first steps chosen on PET-MAD-S v1.6.0, corrected to them), in the DFT code, 7 runs (114 atoms): 129 to 202 s each on 16 vCPUs (AMD EPYC, Intel Xeon).", "PBEsol points of a first look at a cluster (first steps chosen on PET-OMat-S v1.0.0, corrected to them), in the DFT code, 7 runs (114 atoms): 111 to 294 s each on 16 vCPUs (AMD EPYC, Intel Xeon).", "PBEsol points that relax a cluster (first steps chosen on PET-OMat-S v1.0.0, corrected to them), in the DFT code, 2 runs (114 atoms): 145 to 177 s each on 16 vCPUs (AMD EPYC).", "PBEsol points that relax a cluster, in the DFT code, 2 runs (114 atoms): 298 to 646 s each on 16 vCPUs (AMD EPYC, Intel Xeon).", "PBEsol points that relax a cluster, with the search for lower states (first steps chosen on PET-OMat-S v1.0.0, corrected to them), in the DFT code, 3 runs (114 atoms): 409 to 693 s each on 32 vCPUs (AMD EPYC).", "PBEsol points that relax a cluster, with the search for lower states, in the DFT code (114 atoms): 555 s on 32 vCPUs (AMD EPYC).", "r²SCAN+rVV10 points that relax a cluster, with the search for lower states (first steps chosen on PET-OMat-S v1.0.0, corrected to them), in the DFT code, 2 runs (114 atoms): 559 to 816 s each on 32 vCPUs (AMD EPYC, Intel Xeon).", "RPBE points that relax a cluster, with the search for lower states (first steps chosen on PET-OMat-S v1.0.0, corrected to them), in the DFT code, 2 runs (114 atoms): 359 to 756 s each on 32 vCPUs (AMD EPYC).", "PBEsol single points of a cluster lifted off its slab, with the search for lower states, in the DFT code, 2 runs (6 atoms): 24 to 27 s each on 8 vCPUs (AMD EPYC)."]}